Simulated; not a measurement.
{"film": "amorphous In₂O₃ (in cells of 150 atoms)", "defect": "an oxygen vacancy", "series": "Oxygen vacancies in amorphous In₂O₃ (in cells of 150 atoms), from site to site", "method": "Plane-wave PAW DFT in our DFT code, at the one k-point (¼, ¼, ¼) and at the film's own fixed lattice. r²SCAN found the structures, with the middle of a smooth cutoff at 330 eV in the searches and then at 540 eV. HSE06, DD-PBE0 and HISS are single points at those structures, at 510 eV. DD-PBE0 has 1/ε∞ = 0.238 of exact exchange, by the film's calculated ε∞, and HISS is a double range-separated hybrid. An even number of electrons was relaxed without spin, and then tested for a lower magnetic state in r²SCAN, but in the hybrids only at saddles with a narrow gap. \"HSE06, relaxed\" is no single point, but has each structure converged again in HSE06. At each charge DFT relaxed starting structures about the site, and for a full shell that stayed there a learned potential proposed more. The lowest form at the site was taken, which needn't be the lowest in the cell. Where hops were searched, it then settled, step by step, into any lower minimum that it reaches with its electrons kept, either over less than 0.2 eV or, if that minimum is no hop away, by a way no higher than its lowest hop. Values are for the settled form unless they say otherwise. A vacancy lies at that O site of the perfect film which is left over when all O are matched to those by the least movement, so it can move while trapped electrons stay on some of the same metals. An ionised one often settles at another site, and its main level then includes that move. Annealing, which wasn't done, would let an ionised one find lower sites and the glass close up further about it, and so raise its levels. Where no other start held two electrons, some moved metals or an O by 1 to 3 Å to make room for them, and how fast such a form arises is unknown. A hop moves an O or H by over 1.5 Å to another site, or changes what an H is bonded to. It keeps any trapped electrons at every minimum and saddle on its way, and in r²SCAN has a barrier back of at least 0.15 eV. Its barrier is r²SCAN's highest saddle over the start, with no zero-point energy or correction for images. Where it has several, those within 0.1 eV of that one were tested too, and some lower ones, as where its prefactor is large. Its rate adds the waiting time over any of them that lengthens the wait by a quarter or more in some method. An untested one may still be the slowest. A rate is along that one way, and counts no time in any minimum but the start. A hop's end may fall further. A single hop may be undone, so these aren't the activation energies of diffusion. Climbing-image nudged elastic bands (NEBs) ran towards the likeliest neighbouring minima. A saddle was sought at each hump, and any that converged was relaxed down both sides, until saddles, or NEBs with no hump, joined the two ends, or a few rounds had run. The lowest hops found are given, with each sort of end in turn. Rates are from harmonic transition-state theory with quantum modes and no thermal expansion, times Skodje and Truhlar's tunnelling factor for a parabolic barrier. A prefactor is one saddle's rate divided by exp(−barrier/kT), so it includes the zero-point energy, which the barrier leaves out. Every method's rate has r²SCAN's prefactor, in which any other mode within 15 cm⁻¹ of zero counts as 15. The modes are the whole cell's, at the lower cutoff. Structures and charges are r²SCAN's. A metal counts as bonded to O and to H within 2.65 and 2.45 Å for In. A bond to O is broken or made if it passes that by 0.15 Å on both sides. Coordinates are in Å from the O, the vacant site, the H or the middle of two H.", "film's_making": "The film is modelled by 6 cubic and periodic cells of 150 atoms, with no surface and no hydrogen of their own. They're fully oxidised (In at +3), so no cation dopes them, and they have no carriers. A learned potential cooled each from a melt, at 30 K/ps from 1,900 to 700 K, at no pressure. 6 more of this film's cells were dropped for beginning to crystallise. r²SCAN relaxed the cells to zero pressure, though a cube keeps a shear stress, mostly of 1 to 2 GPa, and aged them: it put a vacancy (neutral, and +2) or a proton at each O, or a hydride beside each metal atom, relaxed, undid that and relaxed again, and kept forms that were over 0.04 eV lower with no O–O or metal–metal bond. A wider search can still find lower ones. A sputtered or ALD film isn't made so, and its structure may differ.", "known_errors": "A random sample of defects was repeated, across some tens of amorphous oxides of In or Sn with various other cations. At the same structures, 55 r²SCAN barriers differed in VASP by 0.04 eV (root mean square; 5% of their mean). Against the RPA at the same structures, 227 barriers differed by 14% of their mean in r²SCAN, 8% in HSE06, 7% in DD-PBE0 and 18% in HISS (root mean squares). On average r²SCAN's were 7% lower, and HISS's 7% higher. The following tests are of the same methods in amorphous In–Ga–Zn oxides, and not in this film. At 34 sites r²SCAN's search was repeated with twice the effort and another seed. Of their 50 lowest barriers, 37 stayed within 0.05 eV. The rest moved by a median of 24%, and three several-fold, mostly as the defect began in another form. At the full cutoff and with opposite finite differences, 12 hops' r²SCAN prefactors moved by 0.08 of a decade (root mean square; 20%), but the harmonic approximation itself wasn't tested. Converged again in cells eight times as large, in r²SCAN at the lower cutoff, 61 barriers moved by 0.10 eV (root mean square; 12% of their mean), and most where the defect rearranges the film widely. Nine more had saddles whose filled level lay over r²SCAN's conduction edge or within 0.3 eV of it, and at least four of those ionised. Even with their electrons kept at the defect, the nine fell by 25% on average (17% in HSE06 at those structures), and two by over 75%. ", "lab_check": "Nothing that this method gives for defects in this film has been checked against measurements. Against six measured amorphous oxides with Sn or Mg, HSE06's gaps were on average 31% too narrow, and HISS's and DD-PBE0's 12 and 15% off (root mean squares). What follows is of the same method in oxides of In, Ga and Zn alone. We found no measured barrier or rate that is known to be this defect's, so these values are unchecked. Models of films' anneals and transistors' drift that were built on like calculations have missed their tests against measurements.", "cell": {"atoms": "In60 O90", "side_Å": 12.58, "film's_density_g/cm³": 7.01}, "site": "cell 4, site 62 (In3), an O that was chosen at random, apart from its cell's others", "charges": [{"charge": "+2", "start": {"vacant_O_site_in_the_perfect_film": {"its_metals_(and_how_many_O_each_has)": "In at 2.08 Å (5 O), In at 2.11 Å (5 O), In at 2.14 Å (6 O)", "Bader_charge_e": -1.25, "electron's_potential_energy_over_the_mean_at_O_eV": 0.24}}, "search": "12 relaxations at neighbouring places, 23 NEBs and 26 saddles", "hops": [{"hop": "the vacancy moves", "saddles_on_the_way": 2, "film's_change": {"furthest_move": "O by 1.96 Å", "move_over_0.5_Å": "16 O and 4 In", "bonds_broken": "13 In–O", "bonds_made": "10 In–O"}, "saddle": {"its_unstable_mode_moves_most": "O", "moving_O's_metals": "In at 2.04 Å (5 O), In at 2.05 Å (5 O)", "atoms_within_3.5_Å_of_the_moving_O_xyz": "O 0.00 0.00 0.00; In 1.97 -0.46 -0.23; In -1.57 -0.27 -1.29; O -0.24 2.15 1.80; In -1.95 0.84 1.96; O -2.65 1.22 -0.09; In 1.12 2.74 0.13; O 1.60 -0.76 -2.42; O 2.68 1.47 0.49; O -2.15 -1.22 1.92; O -0.82 0.76 -3.00; O -1.07 -2.19 -2.27; O 1.04 -0.81 3.19", "imaginary_wavenumber_cm⁻¹": 84}, "end": {"metals_about_the_emptied_site": "In4"}, "end_over_the_start_eV": {"r²SCAN": 0.08, "HSE06": 0.05, "DD-PBE0": 0.04, "HISS": 0.15, "HSE06, relaxed": 0.06}, "barrier_eV": {"r²SCAN": 0.86, "HSE06": 0.86, "DD-PBE0": 0.85, "HISS": 1.0, "HSE06, relaxed": 0.86}, "barrier's_range_across_methods": {"eV": 0.15, "percent_of_their_mean": 17}, "zero-point_change_eV": -0.02, "rates": {"100 °C": {"prefactor_THz": 3.5, "log10_of_the_rate_per_second": {"r²SCAN": 0.9, "HSE06": 0.9, "DD-PBE0": 1.0, "HISS": -1.0, "HSE06, relaxed": 0.9}, "range_in_decades": 2.0}, "250 °C": {"prefactor_THz": 3.3, "log10_of_the_rate_per_second": {"r²SCAN": 4.2, "HSE06": 4.2, "DD-PBE0": 4.3, "HISS": 2.8, "HSE06, relaxed": 4.2}, "range_in_decades": 1.4}, "400 °C": {"prefactor_THz": 3.2, "log10_of_the_rate_per_second": {"r²SCAN": 6.0, "HSE06": 6.1, "DD-PBE0": 6.1, "HISS": 5.0, "HSE06, relaxed": 6.1}, "range_in_decades": 1.1}}}, {"hop": "the vacancy moves", "saddles_on_the_way": 4, "at_the_highest": "a rearrangement on the way", "film's_change": {"furthest_move": "O by 3.69 Å", "move_over_0.5_Å": "8 O", "bonds_broken": "11 In–O", "bonds_made": "10 In–O"}, "saddle": {"its_unstable_mode_moves_most": "O", "moving_O's_metals": "In at 2.05 Å (5 O), In at 2.08 Å (5 O), In at 2.34 Å (6 O)", "atoms_within_3.5_Å_of_the_moving_O_xyz": "O 0.00 0.00 0.00; In 0.01 2.04 0.25; In 1.47 -0.90 1.16; In -1.87 -1.29 -0.60; O -0.57 -1.29 -2.23; In 0.25 0.61 -2.80; O -0.62 2.31 -1.85; O 1.99 -2.26 -0.38; O -2.93 0.58 -0.68; O 0.33 -0.92 2.97; O 0.72 2.08 2.26; O -2.34 -1.87 1.40; O 3.06 0.36 1.29; O -1.92 2.72 0.62", "imaginary_wavenumber_cm⁻¹": 41}, "end": {"metals_about_the_emptied_site": "In3"}, "end_over_the_start_eV": {"r²SCAN": 0.28, "HSE06": 0.26, "DD-PBE0": 0.25, "HISS": 0.37, "HSE06, relaxed": 0.26}, "barrier_eV": {"r²SCAN": 0.96, "HSE06": 1.16, "DD-PBE0": 1.14, "HISS": 1.51}, "barrier's_range_across_methods": {"eV": 0.55, "percent_of_their_mean": 46}, "zero-point_change_eV": -0.09, "other_saddles_that_slow_it": [{"over_r²SCAN's_highest_eV": {"r²SCAN": -0.06, "HSE06": -0.18, "DD-PBE0": -0.17, "HISS": -0.33}, "imaginary_wavenumber_cm⁻¹": 69, "zero-point_change_eV": -0.06, "prefactor_THz": {"100 °C": 84.0, "250 °C": 70.0, "400 °C": 65.0}}, {"over_r²SCAN's_highest_eV": {"r²SCAN": -0.08, "HSE06": -0.24, "DD-PBE0": -0.22, "HISS": -0.37}, "imaginary_wavenumber_cm⁻¹": 98, "zero-point_change_eV": -0.01, "prefactor_THz": {"100 °C": 1.9, "250 °C": 1.7, "400 °C": 1.7}}], "rates": {"100 °C": {"prefactor_THz": 300.0, "log10_of_the_rate_per_second": {"r²SCAN": 0.3, "HSE06": -1.3, "DD-PBE0": -0.9, "HISS": -6.0}, "range_in_decades": 6.3}, "250 °C": {"prefactor_THz": 220.0, "log10_of_the_rate_per_second": {"r²SCAN": 3.7, "HSE06": 2.9, "DD-PBE0": 3.1, "HISS": -0.3}, "range_in_decades": 4.0}, "400 °C": {"prefactor_THz": 190.0, "log10_of_the_rate_per_second": {"r²SCAN": 5.6, "HSE06": 5.1, "DD-PBE0": 5.2, "HISS": 2.9}, "range_in_decades": 2.7}}, "notes": ["At the saddle, a run in relaxed HSE06 failed.", "Its rates count the other saddles given too, while the barrier and the prefactor beside them are those of r²SCAN's highest alone. A height over it is from single points at both saddles, as the search left them, with spin tested only at a narrow gap."]}, {"hop": "the vacancy moves", "saddles_on_the_way": 1, "film's_change": {"furthest_move": "O by 2.32 Å", "move_over_0.5_Å": "7 O and 1 In", "bonds_broken": "7 In–O", "bonds_made": "6 In–O"}, "saddle": {"its_unstable_mode_moves_most": "O", "moving_O's_metals": "In at 2.03 Å (6 O), In at 2.04 Å (5 O)", "atoms_within_3.5_Å_of_the_moving_O_xyz": "O 0.00 0.00 0.00; In 1.42 1.45 -0.07; In -1.49 -1.40 -0.03; O -0.50 -1.67 1.90; O -2.01 -0.24 -1.88; O 0.94 1.07 -2.44; In -1.94 1.77 -1.10; In 1.70 -1.56 1.74; O -0.15 2.83 -0.66; O 2.70 0.34 1.25; O -0.53 -2.86 -1.22; In -0.38 -0.24 -3.25; O -2.61 0.58 1.94; O 0.48 1.06 3.27; In -1.14 -0.18 3.28", "imaginary_wavenumber_cm⁻¹": 186}, "end": {"metals_about_the_emptied_site": "In4"}, "end_over_the_start_eV": {"r²SCAN": 0.34, "HSE06": 0.36, "DD-PBE0": 0.35, "HISS": 0.51, "HSE06, relaxed": 0.37}, "barrier_eV": {"r²SCAN": 1.06, "HSE06": 1.08, "DD-PBE0": 1.07, "HISS": 1.2, "HSE06, relaxed": 1.08}, "barrier's_range_across_methods": {"eV": 0.14, "percent_of_their_mean": 13}, "zero-point_change_eV": -0.02, "rates": {"100 °C": {"prefactor_THz": 55.0, "log10_of_the_rate_per_second": {"r²SCAN": -0.5, "HSE06": -0.8, "DD-PBE0": -0.7, "HISS": -2.5, "HSE06, relaxed": -0.8}, "range_in_decades": 1.9}, "250 °C": {"prefactor_THz": 53.0, "log10_of_the_rate_per_second": {"r²SCAN": 3.6, "HSE06": 3.3, "DD-PBE0": 3.4, "HISS": 2.2, "HSE06, relaxed": 3.3}, "range_in_decades": 1.4}, "400 °C": {"prefactor_THz": 52.0, "log10_of_the_rate_per_second": {"r²SCAN": 5.8, "HSE06": 5.6, "DD-PBE0": 5.7, "HISS": 4.7, "HSE06, relaxed": 5.6}, "range_in_decades": 1.1}}}]}, {"charge": "0", "start": {"vacant_O_site_in_the_perfect_film": {"its_metals_(and_how_many_O_each_has)": "In at 2.08 Å (5 O), In at 2.11 Å (5 O), In at 2.14 Å (6 O)", "Bader_charge_e": -1.25, "electron's_potential_energy_over_the_mean_at_O_eV": 0.24}, "trapped_electrons": {"of_the_highest_filled_level": "In with 3 O has 19% (and gains 0.69 e), In with 5 O has 14% (and gains 0.44 e)", "closest_of_those_metals": "In–In at 2.77 Å, against 4.42 in the perfect film"}}, "search": "13 relaxations at neighbouring places, 9 NEBs and 11 saddles", "ionising": "It can give electrons to the conduction band. In r²SCAN the lowest such way found has its top 0.33 eV over the start. That is only an upper bound, and has no rate, since the band lies well over its true edge at this k-point.", "hops": "None with a converged saddle and its electrons trapped all the way was found within about 3.5 eV, which doesn't show that there is none.", "notes": ["The search went on past any minimum in which its electrons stayed on the same two metals, or in the same lone pair of a Sn, Sb or Ge, and counted that as its own site."]}], "note_on_the_runs": "A run of rough relaxations has up to four, with the time of all and the steps of the longest.", "run_times": ["rough r²SCAN relaxations of a search, in our DFT code, 7 runs (149 atoms): 47 to 819 s each on 4 vCPUs (AMD EPYC, Intel Xeon).", "rough r²SCAN bands, with their saddles and descents, in our DFT code, 32 runs (149 atoms): 222 to 5,490 s each on 4 vCPUs (AMD EPYC, Intel Xeon).", "r²SCAN saddle search and single point, in our DFT code, 4 runs (149 atoms): 250 to 693 s each on 8 vCPUs (AMD EPYC, Intel Xeon).", "single points in HSE06, DD-PBE0, HISS, with the search for lower states, in our DFT code, 6 runs (149 atoms): 535 to 708 s each on 16 vCPUs (AMD EPYC).", "HSE06 saddle search and single point, in our DFT code, 2 runs (149 atoms): 601 to 669 s each on 16 vCPUs (AMD EPYC).", "r²SCAN relaxation and single point, in our DFT code, 3 runs (149 atoms): 374 to 446 s each on 8 vCPUs (Intel Xeon).", "HSE06 relaxation and single point, in our DFT code, 3 runs (149 atoms): 313 to 844 s each on 16 vCPUs (AMD EPYC, Intel Xeon).", "the whole cell's rough r²SCAN force constants, by finite differences, in our DFT code, 6 runs (149 atoms): 146 to 174 s each on one H100.", "single points in r²SCAN, HSE06, DD-PBE0, HISS, with the search for lower states, in our DFT code, 3 runs (149 atoms): 35 to 37 s each on one H100."]}